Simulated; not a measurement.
{"material": "I-43d Y₂C₃(100) on P4/nmm SnO(001)", "family": "metals on semiconductors and insulators", "design": {"substrate": "SnO", "film": "Y2C3", "fit": 1}, "method": "One abrupt interface between two stoichiometric slabs in vacuum, at 0 K, with the film strained to the substrate. Indices are on the axes of each space group's standard setting. Each crystal was relaxed beforehand in r²SCAN+rVV10 in VASP. The learned potential PET-MAD ranked its faces and endings, and with D3 chose the arrangement, and but for magnetic metals and some other magnets set the film's thinning and inner displacements and each slab's far face, which DFT holds as they are. r²SCAN+rVV10 in our DFT code (PAW, 480 eV, dipole correction) relaxed up to 6 Å on each side of the interface, and the same atoms of each slab alone, for up to three pairs of endings. The values are those of the pair with the highest work of separation less the cost of its two cuts, which is the potential's less what the bare slabs gain in DFT. Band edges are those of the unstrained bulk crystals in HSE06, plus any spin–orbit shift from r²SCAN in VASP, lined up by the atoms' potentials in each slab's middle, and followed to the interface along any field there.", "check_against_measurements": {"summary": "The barriers were compared with published measurements on 249 pairs, whatever face was measured and with a pair's two barriers related by its measured gap, and were 0.45 eV off for electrons and 0.53 for holes (root mean square), with the largest misses on wide gaps. Their differences between two substrates under one metal beat predicting none, though for electrons only narrowly without the gaps of over 5 eV, but those between two metals on one substrate didn't: they were 0.44 eV off against 0.38, though 70% of those measured at 0.2 eV or more had the right sign. The works were compared with those of 62 pairs, mostly from liquid drops on ceramics or glass and then raised by 28% (the median by which the solid metals' calculated surface energies exceed their liquids' measured surface tensions), and were 0.76 J/m² too high on average, most of all on nitrides, SiC and diamond, and their differences were worse than predicting none (1.04 against 0.54 J/m²). The dipole is unchecked. Where two metals' barriers were calculated to differ by 0.65 eV or more, the measured difference was typically a third of that, so a ranking of metals is the calculation's, and may not hold in real contacts. The 25 electron barriers that were calculated at 0.6 eV or less, with 1.5 eV or more for holes, were 0.5 eV too low on average. About a fifth of the library was added after this comparison: most of its magnets, ordered alloys and semimetals, every crystal of over 24 atoms, and those with Pr, Nd or a noble gas. Eleven electron barriers with those metals, seven of them Cr's, were then 0.77 eV off, or 0.43 without Cr on BN, which was 2.2 eV too low. Three more were stopped unfinished.", "properties": {"electron barrier": {"bar": "missed, with an error in a change of substrate of 0.63 eV, against a bar of 0.40 and 1.31 for predicting no change", "least_change_taken_as_resolved": "0.65 eV"}, "hole barrier": {"bar": "missed, with an error in a change of substrate of 0.80 eV, against a bar of 0.40 and 1.71 for predicting no change", "least_change_taken_as_resolved": "0.8 eV"}}, "failed": {"a barrier's change between two metals on one substrate": "an error of 0.44 eV, against a bar of 0.40 and 0.38 for predicting no change", "work of separation": "an error in a change of 1.04 J/m², against a bar of 0.45 and 0.54 for predicting no change"}}, "known_limit": "Against measurements of liquid metals on crystals with a gap, this method's works of separation did worse than predicting no change. They are those of ideal, clean faces, and can be many times the measured ones, above all on diamond, SiC and nitrides.", "warnings": ["Nothing tests whether the two crystals would react, or whether this interface could be grown. Other faces, endings or oxygen contents can give very different values."], "caution": "Some of these results are doubtful; see the notes after them.", "substrate": {"formula": "SnO", "space_group": "P4/nmm", "lattice_lengths_A": [3.797, 3.797, 4.771], "face": "(001)", "cells_in_the_ending": 1, "outer_planes_before_relaxing": "Sn, O₂ at 1.2 Å, Sn at 2.3 Å", "hse06_gap_eV": 0.24, "r2scan_rvv10_gap_without_spin_orbit_coupling_eV": -0.01, "spin_orbit_coupling_included": true, "bare_ionisation_energy_eV": 4.37, "bare_electron_affinity_eV": 4.13}, "film": {"formula": "Y2C3", "space_group": "I-43d", "lattice_lengths_A": [8.221, 8.221, 8.221], "face": "(100)", "cells_in_the_ending": 1, "outer_planes_before_relaxing": "Y₂C, Y₂C at 1.3 Å, C₄ at 1.7 Å, Y₂C at 2.1 Å", "note": "The lattice lengths are the unstrained crystal's, and the bare levels the strained film's.", "bare_work_function_eV": 2.9}, "fit": "1 cell of Y₂C₃(100) on 5 of SnO(001), with [001] along [120], in 72.1 Å² and 160 atoms; the film is strained by +3.3% and +3.3% in the plane and −1.3% along its normal", "values": {"electron_barrier_eV": -0.28, "hole_barrier_eV": 0.53, "work_of_separation_J_per_m2": 0.74, "shortest_distance_across_A": 3.11, "interface_dipole_eV": -0.95}, "standard_errors": {"electron_barrier_eV": 0.28, "hole_barrier_eV": 0.28, "interface_dipole_eV": 0.28}, "definitions": {"electron_barrier_eV": "The substrate's conduction edge less the Fermi level.", "hole_barrier_eV": "The Fermi level less the substrate's valence edge.", "work_of_separation_J_per_m2": "The energy to part the interface into two relaxed slabs, with the film still strained.", "shortest_distance_across_A": "The shortest distance between an atom of the substrate and one of the film.", "interface_dipole_eV": "How far joining raises the film's levels against the substrate's, from where a common vacuum level puts them.", "standard_errors": "Rough allowances for tied endings, a field in a slab, charge in r²SCAN's bands or a semimetal's gap on the k-mesh. They aren't statistical, and leave out the method's own error."}, "search": ["the learned potential PET-MAD, with D3's dispersion, relaxed 48 placings of 3 pairs of endings, and has a work of separation of 0.88 J/m² for this one", "SnO ends, before relaxing and in one cell of its face, in Sn, O₂ at 1.2 Å, Sn at 2.3 Å", "Y₂C₃ ends, before relaxing and in one cell of its face, in Y₂C, Y₂C at 1.3 Å, C₄ at 1.7 Å, Y₂C at 2.1 Å"], "other_endings": ["in the same DFT with Y₂C₃ ending in C₂, Y₂C at 0.4 Å, Y₂C at 1.7 Å, C₄ at 2.1 Å, which ranks 0.14 J/m² behind: electron barrier −0.30 eV, hole barrier 0.54 eV, dipole −1.01 eV and work of separation 0.62 J/m² (its joined cell's furthest atom, of C, moved 1.05 Å; less sure, for charge in r²SCAN's own bands and a negative barrier)", "in the same DFT with Y₂C₃ ending in C₄, Y₂C at 0.4 Å, Y₂C at 1.7 Å, C₄ at 2.1 Å, which ranks 0.23 J/m² behind: electron barrier −0.29 eV, hole barrier 0.54 eV, dipole −0.73 eV and work of separation 0.53 J/m² (its joined cell's furthest atom, of C, moved 0.94 Å; less sure, for charge in r²SCAN's own bands and a negative barrier)"], "bonding": "shortest distance across 3.11 Å (Y–Sn, the film's atom first); contacts within 1.17 times their covalent radii and 0.7 Å of both atoms' shortest: Y–Sn 6.9 per nm² at 3.11–3.47 Å", "structure": {"cell_A": [[3.797, 7.594, 0.0], [-7.594, 3.797, 0.0], [0.0, 0.0, 50.4]], "symbols": "Sn O O Sn Sn O O Sn Sn O O Sn Sn O O Sn Sn O O Sn Sn O O Sn Sn O O Sn Sn O O Sn Sn O O Sn Sn O O Sn Sn O O Sn Sn O O Sn Sn O O Sn Sn O O Sn Sn O O Sn Sn O O Sn Sn O O Sn Sn O O Sn Sn O O Sn Sn O O Sn Sn O O Sn Sn O O Sn Sn O O Sn Sn O O Sn Sn O O Sn C C C C C Y Y Y Y C C C C C C Y Y Y Y C C C C C C Y Y Y Y C C C C C C Y Y Y Y C C C C C C Y Y Y Y C C C C C C Y Y Y Y C", "substrate_atoms": 100, "positions_from_the_learned_potential_A": [[-3.8, 5.7, 7.32], [-3.8, 3.8, 8.48], [-1.9, 5.7, 8.48], [-1.9, 3.8, 9.64], [-3.8, 5.7, 12.23], [-3.8, 3.8, 13.38], [-1.9, 5.7, 13.38], [-1.9, 3.8, 14.53], [-3.8, 5.7, 17.0], [-3.8, 3.8, 18.15], [-1.9, 5.7, 18.15], [-1.9, 3.8, 19.3], [-3.8, 5.7, 21.77], [-3.8, 3.8, 22.92], [-1.9, 5.7, 22.92], [-1.9, 3.8, 24.07], [-3.83, 5.65, 26.59], [-3.8, 3.8, 27.89], [-1.89, 5.65, 27.66], [-1.82, 3.8, 28.83], [-3.8, 9.5, 7.32], [-3.8, 7.6, 8.48], [-1.9, 9.5, 8.48], [-1.9, 7.6, 9.64], [-3.8, 9.49, 12.23], [-3.8, 7.59, 13.38], [-1.9, 9.49, 13.38], [-1.9, 7.59, 14.53], [-3.8, 9.49, 17.0], [-3.8, 7.59, 18.15], [-1.9, 9.49, 18.15], [-1.9, 7.59, 19.3], [-3.8, 9.49, 21.77], [-3.8, 7.59, 22.92], [-1.9, 9.49, 22.92], [-1.9, 7.59, 24.07], [-3.75, 9.52, 26.65], [-3.79, 7.57, 27.78], [-1.89, 9.48, 27.95], [-1.89, 7.5, 28.88], [-0.0, 1.9, 7.32], [-0.01, 0.0, 8.48], [-5.7, 5.7, 8.48], [-5.7, 3.8, 9.64], [-0.0, 1.9, 12.23], [0.0, 0.0, 13.38], [-5.7, 5.7, 13.38], [-5.7, 3.8, 14.53], [-0.0, 1.9, 17.0], [0.0, 0.0, 18.15], [-5.7, 5.7, 18.15], [-5.7, 3.8, 19.3], [-0.0, 1.9, 21.77], [0.0, 0.0, 22.92], [-5.7, 5.7, 22.92], [-5.7, 3.8, 24.07], [0.01, 1.83, 26.6], [-3.78, 11.38, 27.88], [-5.7, 5.68, 27.8], [-5.69, 3.82, 29.01], [-0.0, 5.7, 7.32], [-0.01, 3.8, 8.48], [1.89, 5.7, 8.48], [1.89, 3.8, 9.64], [-0.0, 5.7, 12.23], [-0.0, 3.8, 13.38], [1.9, 5.7, 13.38], [1.9, 3.8, 14.53], [-0.0, 5.7, 17.0], [-0.0, 3.8, 18.15], [1.9, 5.7, 18.15], [1.9, 3.8, 19.3], [-0.0, 5.7, 21.77], [-0.0, 3.8, 22.92], [1.9, 5.7, 22.92], [1.9, 3.8, 24.07], [0.02, 5.71, 26.5], [0.03, 3.8, 27.65], [1.91, 5.69, 27.74], [1.89, 3.84, 28.82], [-3.8, 1.9, 7.32], [-0.01, 7.6, 8.48], [-1.9, 1.9, 8.48], [1.89, 7.6, 9.64], [-0.0, 9.49, 12.23], [-0.0, 7.59, 13.38], [-1.9, 1.9, 13.38], [1.9, 7.59, 14.53], [-0.0, 9.49, 17.0], [-0.0, 7.59, 18.15], [-1.9, 1.9, 18.15], [1.9, 7.59, 19.3], [-0.0, 9.49, 21.77], [-0.0, 7.59, 22.92], [-1.9, 1.9, 22.92], [1.9, 7.59, 24.07], [-0.03, 9.51, 26.67], [-0.03, 7.58, 27.76], [-1.9, 1.91, 27.81], [1.86, 7.56, 28.98], [2.23, 5.18, 42.69], [-4.12, 3.79, 42.64], [-4.44, 8.21, 43.08], [-4.95, 4.68, 42.99], [-1.36, 4.79, 41.97], [1.25, 2.83, 42.44], [-3.09, 6.23, 42.58], [0.65, 6.44, 41.27], [-2.54, 2.4, 41.32], [-0.53, 4.11, 41.25], [-0.13, 1.07, 40.88], [-1.7, 7.66, 40.78], [2.68, 7.85, 41.11], [-0.78, 8.55, 41.09], [-4.9, 6.47, 40.63], [-5.33, 3.97, 40.43], [-4.03, 8.78, 40.48], [-2.08, 5.56, 39.29], [0.48, 3.22, 39.28], [-4.6, 6.29, 39.32], [-3.35, 3.29, 39.1], [1.67, 5.56, 39.03], [-2.06, 2.87, 38.94], [0.34, 5.87, 38.92], [-2.7, 10.25, 38.59], [-0.68, 8.66, 38.51], [2.75, 7.82, 38.52], [-4.96, 4.66, 37.28], [-4.29, 7.94, 37.28], [-2.73, 10.1, 37.27], [-1.94, 6.9, 36.8], [0.26, 1.93, 36.84], [-2.68, 5.78, 36.92], [1.06, 3.0, 36.93], [0.97, 8.28, 36.6], [0.3, 5.87, 36.49], [-2.0, 3.02, 36.56], [3.62, 7.48, 35.26], [-1.34, 8.93, 35.3], [1.13, 8.26, 35.23], [2.47, 5.22, 34.74], [-4.08, 3.63, 34.72], [-4.07, 8.15, 34.85], [-5.3, 4.19, 34.86], [-0.83, 4.61, 34.26], [1.26, 3.04, 34.53], [-3.0, 5.93, 34.55], [0.98, 6.5, 33.38], [-2.33, 2.48, 33.45], [-0.39, 4.18, 33.02], [-0.56, 0.79, 32.6], [-1.28, 7.66, 32.78], [3.44, 7.09, 32.56], [-1.2, 8.96, 32.7], [-5.07, 6.25, 32.52], [-5.44, 3.74, 32.48], [-3.76, 8.5, 32.5], [-1.71, 5.63, 31.49], [0.41, 2.81, 31.39], [-3.89, 5.86, 32.07]], "relaxed_positions_A": [[-3.8, 5.7, 7.32], [-3.8, 3.8, 8.48], [-1.9, 5.7, 8.48], [-1.9, 3.8, 9.64], [-3.8, 5.7, 12.23], [-3.8, 3.8, 13.38], [-1.9, 5.7, 13.38], [-1.9, 3.8, 14.53], [-3.8, 5.7, 17.0], [-3.8, 3.8, 18.15], [-1.9, 5.7, 18.15], [-1.9, 3.8, 19.3], [-3.8, 5.7, 21.77], [-3.8, 3.8, 22.92], [-1.9, 5.7, 22.92], [-1.9, 3.8, 24.07], [-3.82, 5.66, 26.5], [-3.79, 3.81, 27.78], [-1.89, 5.68, 27.58], [-1.82, 3.8, 28.72], [-3.8, 9.5, 7.32], [-3.8, 7.6, 8.48], [-1.9, 9.5, 8.48], [-1.9, 7.6, 9.64], [-3.8, 9.49, 12.23], [-3.8, 7.59, 13.38], [-1.9, 9.49, 13.38], [-1.9, 7.59, 14.53], [-3.8, 9.49, 17.0], [-3.8, 7.59, 18.15], [-1.9, 9.49, 18.15], [-1.9, 7.59, 19.3], [-3.8, 9.49, 21.77], [-3.8, 7.59, 22.92], [-1.9, 9.49, 22.92], [-1.9, 7.59, 24.07], [-3.78, 9.55, 26.6], [-3.81, 7.59, 27.68], [-1.9, 9.5, 27.85], [-1.91, 7.55, 28.81], [-0.0, 1.9, 7.32], [-0.01, 0.0, 8.48], [-5.7, 5.7, 8.48], [-5.7, 3.8, 9.64], [0.0, 1.9, 12.23], [0.0, 0.0, 13.38], [-5.7, 5.7, 13.38], [-5.7, 3.8, 14.53], [0.0, 1.9, 17.0], [0.0, 0.0, 18.15], [-5.7, 5.7, 18.15], [-5.7, 3.8, 19.3], [0.0, 1.9, 21.77], [0.0, 0.0, 22.92], [-5.7, 5.7, 22.92], [-5.7, 3.8, 24.07], [-0.0, 1.84, 26.5], [-3.8, 11.4, 27.79], [-5.69, 5.65, 27.62], [-5.7, 3.87, 28.92], [-0.0, 5.7, 7.32], [-0.01, 3.8, 8.48], [1.89, 5.7, 8.48], [1.89, 3.8, 9.64], [0.0, 5.7, 12.23], [0.0, 3.8, 13.38], [1.9, 5.7, 13.38], [1.9, 3.8, 14.53], [0.0, 5.7, 17.0], [0.0, 3.8, 18.15], [1.9, 5.7, 18.15], [1.9, 3.8, 19.3], [0.0, 5.7, 21.77], [0.0, 3.8, 22.92], [1.9, 5.7, 22.92], [1.9, 3.8, 24.07], [0.04, 5.74, 26.48], [0.04, 3.79, 27.51], [1.9, 5.7, 27.71], [1.88, 3.82, 28.75], [-3.8, 1.9, 7.32], [-0.01, 7.6, 8.48], [-1.9, 1.9, 8.48], [1.89, 7.6, 9.64], [0.0, 9.49, 12.23], [0.0, 7.59, 13.38], [-1.9, 1.9, 13.38], [1.9, 7.59, 14.53], [0.0, 9.49, 17.0], [0.0, 7.59, 18.15], [-1.9, 1.9, 18.15], [1.9, 7.59, 19.3], [0.0, 9.49, 21.77], [0.0, 7.59, 22.92], [-1.9, 1.9, 22.92], [1.9, 7.59, 24.07], [-0.02, 9.5, 26.61], [-0.01, 7.61, 27.73], [-1.89, 1.93, 27.7], [1.87, 7.58, 28.99], [2.17, 5.11, 42.57], [-4.17, 3.72, 42.51], [-4.5, 8.14, 42.95], [-5.01, 4.61, 42.87], [-1.42, 4.72, 41.84], [1.19, 2.76, 42.31], [-3.15, 6.16, 42.45], [0.59, 6.37, 41.14], [-2.6, 2.34, 41.19], [-0.59, 4.04, 41.12], [-0.19, 1.01, 40.76], [-1.76, 7.59, 40.66], [2.62, 7.78, 40.98], [-0.84, 8.48, 40.96], [-4.96, 6.4, 40.5], [-5.39, 3.9, 40.31], [-4.09, 8.71, 40.35], [-2.13, 5.49, 39.16], [0.42, 3.15, 39.15], [-4.66, 6.22, 39.2], [-3.4, 3.22, 38.97], [1.61, 5.49, 38.91], [-2.12, 2.8, 38.82], [0.28, 5.8, 38.79], [-2.76, 10.18, 38.47], [-0.74, 8.59, 38.38], [2.69, 7.76, 38.39], [-5.01, 4.59, 37.15], [-4.35, 7.87, 37.15], [-2.79, 10.04, 37.14], [-1.99, 6.83, 36.67], [0.2, 1.86, 36.71], [-2.74, 5.71, 36.79], [1.0, 2.93, 36.8], [0.98, 8.18, 36.43], [0.24, 5.78, 36.36], [-2.04, 2.96, 36.41], [3.43, 7.42, 35.14], [-1.36, 8.87, 35.16], [1.05, 8.18, 35.04], [2.4, 5.16, 34.73], [-4.18, 3.56, 34.65], [-4.18, 8.06, 34.72], [-5.26, 4.38, 34.72], [-0.91, 4.53, 34.18], [1.15, 2.89, 34.4], [-3.08, 5.89, 34.41], [0.82, 6.38, 33.22], [-2.4, 2.4, 33.26], [-0.51, 4.1, 32.92], [-0.48, 0.79, 32.44], [-1.31, 7.65, 32.54], [3.39, 7.07, 32.49], [-1.27, 8.96, 32.51], [-5.12, 6.29, 32.34], [-5.48, 3.76, 32.38], [-3.82, 8.47, 32.39], [-1.77, 5.57, 31.36], [0.32, 2.82, 31.26], [-3.97, 5.88, 31.84]], "largest_force_eV_per_A": 0.13}, "notes_on_the_results": {"warnings": ["r²SCAN all but closes SnO's gap, so its edges are less sure.", "The Fermi level has reached r²SCAN's own conduction band, whose carriers hold it back, so the barriers are less sure. The edges are read just behind the relaxed atoms.", "A negative barrier's size isn't reliable, since the edges were corrected after the charge had settled, and the k-mesh misses the band's extremum. It means that there is little or no barrier, and that the other is about the gap."]}, "run_times": ["structure search with the learned potential PET-MAD and D3 (160 atoms): 679 s on 16 vCPUs (AMD EPYC).", "r²SCAN+rVV10 potentials and edges of a bulk crystal in our DFT code (4 atoms): 7 s on 16 vCPUs (Intel Xeon).", "HSE06 band edges of a bulk crystal in our DFT code (4 atoms): 8 s on 16 vCPUs (AMD EPYC).", "r²SCAN+rVV10 relaxation of a slab in our DFT code, 7 runs (60 to 160 atoms): 65 to 1,735 s each on 16 vCPUs (AMD EPYC, Intel Xeon).", "r²SCAN+rVV10 single point of a slab in our DFT code, 7 runs (60 to 160 atoms): 33 to 606 s each on 16 vCPUs (AMD EPYC, Intel Xeon)."]}